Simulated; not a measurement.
{"series": "Selective deposition: each precursor on a layer of BuPO₃H₂ [butylphosphonic acid] on bare W(110)", "what_changes": "the precursor", "about": "These values are gathered from the members' own records, and the series may have further members that aren't given here. A pair of members is compared in the methods that have both. The methods disagree on it if two put it in opposite orders, each by more than any stated margin, and it's otherwise too close to tell if one is within that margin. Signs are counted likewise. A percentage is null where the mean size is within the margin. Agreement between methods doesn't show that they're right.", "quantities": [{"quantity": "the whole precursor's adsorption energy on the full layer, in eV", "methods_and_checks": ["Plane-wave PAW DFT on slabs in the DFT code. Learned potentials proposed the structures, r²SCAN+rVV10 converged them, and any other method is a single point on those. Energies have no zero-point terms. Each member has the fastest of its searched reactions, by transition-state theory at 250 °C and 10 Pa, so the sort can change along the series. A product can fall back until its by-product leaves, or until a further step uses it up, which is assumed to take a second. An H atom that splits off an arriving molecule on a metal is assumed not to return. The layer is one packing in a small periodic cell, on an ideal slab, and a missing molecule repeats in every cell. A real layer has a range of gaps, and boundaries and dirt, and can spread aside to make room. A co-reactant can also change it, as by hydrolysing a silane's remaining ligands. So these numbers don't say whether a real film grows. No barrier in a layer has been checked against a measurement. Forty cases on layers were searched again, from another seed and with twice the effort. In r²SCAN+rVV10, 76 bound states moved by 0.06 eV on average (5% of the binding), and three were lower by 0.2 to 0.9 eV. 126 reactions' tops moved by 0.15 eV (13% of their mean distance from the gas's level): 12 were lower by 0.2 to 1.3 eV, and 14 higher by 0.2 to 1.0. So the fastest rate at 250 °C moved over a hundredfold on 17 of 75 faces. Both searches share their potentials and their rules for sites, and can miss the same path. These are calculated steps on ideal slabs, and no forecast of whether or where a film grows, even where the methods agree. A rule that we built on such steps called 22 of 50 published cases of selective deposition rightly (44%), where always saying “no selectivity” gets 25."], "members": [{"member": "HfCl₄ [hafnium tetrachloride]", "r²SCAN+rVV10": -0.45, "rev-vdW-DF2": -0.4, "optB88-vdW": -0.58}, {"member": "MoCl₅ [molybdenum pentachloride]", "note": "It's held by a transfer of charge, with no bond, and so this depends on its coverage.", "r²SCAN+rVV10": -2.08, "rev-vdW-DF2": -1.72, "optB88-vdW": -1.96}, {"member": "MoF₆ [molybdenum hexafluoride]", "note": "It's held by a transfer of charge, with no bond, and so this depends on its coverage.", "r²SCAN+rVV10": -2.12, "rev-vdW-DF2": -1.71, "optB88-vdW": -1.97}, {"member": "MoOCl₄ [tetrachlorooxomolybdenum]", "note": "It's held by a transfer of charge, with no bond, and so this depends on its coverage.", "r²SCAN+rVV10": -2.44, "rev-vdW-DF2": -1.95, "optB88-vdW": -2.24}, {"member": "MoO₂Cl₂ [dichlorodioxomolybdenum]", "note": "It's held by a transfer of charge, with no bond, and so this depends on its coverage.", "rev-vdW-DF2": -0.91, "optB88-vdW": -1.13}, {"member": "Ru(tmm)(CO)₃ [tricarbonyl(trimethylenemethane)ruthenium]", "r²SCAN+rVV10": -0.48, "rev-vdW-DF2": -0.36, "optB88-vdW": -0.6}]}, {"quantity": "the energy of the fastest reaction's top on the full layer, from the reactants, in eV"}, {"quantity": "the whole precursor's adsorption energy on the layer with one molecule missing, in eV", "methods_and_checks": ["Plane-wave PAW DFT on slabs in the DFT code. Learned potentials proposed the structures, r²SCAN+rVV10 converged them, and any other method is a single point on those. Energies have no zero-point terms. Each member has the fastest of its searched reactions, by transition-state theory at 250 °C and 10 Pa, so the sort can change along the series. A product can fall back until its by-product leaves, or until a further step uses it up, which is assumed to take a second. An H atom that splits off an arriving molecule on a metal is assumed not to return. The layer is one packing in a small periodic cell, on an ideal slab, and a missing molecule repeats in every cell. A real layer has a range of gaps, and boundaries and dirt, and can spread aside to make room. A co-reactant can also change it, as by hydrolysing a silane's remaining ligands. So these numbers don't say whether a real film grows. No barrier in a layer has been checked against a measurement. Forty cases on layers were searched again, from another seed and with twice the effort. In r²SCAN+rVV10, 76 bound states moved by 0.06 eV on average (5% of the binding), and three were lower by 0.2 to 0.9 eV. 126 reactions' tops moved by 0.15 eV (13% of their mean distance from the gas's level): 12 were lower by 0.2 to 1.3 eV, and 14 higher by 0.2 to 1.0. So the fastest rate at 250 °C moved over a hundredfold on 17 of 75 faces. Both searches share their potentials and their rules for sites, and can miss the same path. These are calculated steps on ideal slabs, and no forecast of whether or where a film grows, even where the methods agree. A rule that we built on such steps called 22 of 50 published cases of selective deposition rightly (44%), where always saying “no selectivity” gets 25."], "members": [{"member": "HfCl₄ [hafnium tetrachloride]", "r²SCAN+rVV10": -0.53, "rev-vdW-DF2": -0.43, "optB88-vdW": -0.65}, {"member": "MoCl₅ [molybdenum pentachloride]", "note": "It's held by a transfer of charge, with no bond, and so this depends on its coverage.", "r²SCAN+rVV10": -2.66, "rev-vdW-DF2": -2.11, "optB88-vdW": -2.43}, {"member": "MoF₆ [molybdenum hexafluoride]", "r²SCAN+rVV10": -3.85, "rev-vdW-DF2": -2.75, "optB88-vdW": -3.23}, {"member": "MoOCl₄ [tetrachlorooxomolybdenum]", "note": "It's held by a transfer of charge, with no bond, and so this depends on its coverage.", "r²SCAN+rVV10": -2.88, "rev-vdW-DF2": -2.38, "optB88-vdW": -2.74}, {"member": "MoO₂Cl₂ [dichlorodioxomolybdenum]", "note": "It binds more strongly beyond a barrier to its entry. It's held by a transfer of charge, with no bond, and so this depends on its coverage.", "r²SCAN+rVV10": -1.49, "rev-vdW-DF2": -1.16, "optB88-vdW": -1.45}, {"member": "Ru(tmm)(CO)₃ [tricarbonyl(trimethylenemethane)ruthenium]", "r²SCAN+rVV10": -0.48, "rev-vdW-DF2": -0.35, "optB88-vdW": -0.59}]}, {"quantity": "the energy of the fastest reaction's top on the layer with one molecule missing, from the reactants, in eV"}]}